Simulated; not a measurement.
{"title": "H dissolved in ScAl, between its sites and at its vacancies", "series": ["H in intermetallic compounds, at vacancies", "H in intermetallic compounds, between the sites", "Light impurities in ScAl, at Al vacancies", "Light impurities in ScAl, at Sc vacancies", "Light impurities in ScAl, between the sites"], "method": "Plane-wave PAW DFT in VASP 6.6.1, in a neutral periodic cell of the ideal crystal, of fixed size, with no spin–orbit coupling. The supercells have no spin, though PBEsol tested the guest's main structures for a moment. The learned potentials PET-OMat-S 1.0 and PET-MAD-S 1.6 proposed structures and shaped the optimiser's steps, and give none of the values. r²SCAN relaxed them with quicker settings: a coarse 2×2×2 k-mesh, a smearing of 0.2 eV, a cutoff of 400 eV, and softer PAW datasets, some with fewer semicore shells. Those also gave the guest's force constants, by central differences with the host held still. Its final energies are single points at 500 eV, with the recommended or harder datasets, on a 4×4×4 mesh in the coarse mesh's density (Harris's energy), extrapolated from a smearing of 0.1 eV to none. For those each structure was given any symmetry that it had within 0.1 Å, and stretched to those datasets' lattice, which was relaxed at 800 eV. r²SCAN+rVV10, PBEsol and RPBE gave single points at those structures on the coarse mesh, stretched to each one's own lattice (for r²SCAN+rVV10 only to first order, by the pressure), and take r²SCAN's correction for the mesh and its force constants. Each relaxed its own gases and elements.", "search": "Each potential relaxed the guest from starts all over the crystal and within 2.8 Å of each vacancy, and shook the lowest forms. Forms with a neighbour of another element in the vacancy, and the guest at that neighbour's site, were also sought. r²SCAN screened the unlike low ones by single points, and relaxed the likeliest. A lower form can be missed, and the guest meets no other defect or guest. Twenty random cases were searched again, harder and from another seed but with the same potentials. They gave no lower interstitial, and one trap that was 0.04 eV lower. ", "definitions": "A solution energy is that of putting one guest atom in the crystal, in the lowest form found, and is positive where that costs energy. It's static unless it has the zero-point energies, of the guest and the gas alone. At a vacancy the guest may take the empty site or lie beside it, and the removed atom joins its own pure element (face-centred cubic Al; hexagonal close-packed Sc), so those energies are lower in a crystal that is poor in that element, and the sites are not for one equilibrium. A binding energy is that gained when an interstitial guest meets a vacancy that is already there. A solubility is the guests per host atom in equilibrium with 1 bar of each named gas, for an ideal gas and guests that don't meet. Above about −2 it only says how far the guest's activity must fall for the solution to be dilute, and any compound that the guest forms with the host would cap it. Values at a temperature count the guest's own harmonic vibrations and its equivalent places, but not the host's vibrations, expansion, melting or changes of phase, which can be worth a decade or two. A relaxation volume is the defect's swelling of the crystal at a fixed shape: the rise in the cell's pressure times its volume, over the bulk modulus for an even scaling of the perfect crystal. A free crystal's can differ much where the crystal is anisotropic or its atoms shift under pressure, and a small one even in sign. The strain energy is roughly what the even swelling would release, and hasn't been taken off.", "known_errors": "We found no sound measurement for this sort of guest and host, so these values are unchecked. In tests, a still finer mesh moved solution and binding energies by up to 0.07 eV (6%) in eight cases, harder datasets at 600 eV by up to 0.04 eV (1%) in six, and a self-consistent density moved five solution energies by up to 0.03 eV (1%). Seventeen metals' vacancies were within 3% of a second program's. The fine mesh's own correction can be 0.6 eV (20 to 60%), so the other methods, which borrow it, aren't wholly independent. The cell's size wasn't tested. Relaxation volumes come from the coarse mesh, and were up to 12% off for five interstitials, and probably about 20% for copper's vacancy, though one doubtful test gave 50%.", "host": {"name": "ScAl", "structure": "CsCl type", "space_group": "Pm-3m (221)", "r²SCAN lattice constants, Å": [3.372, 3.372, 3.372], "r²SCAN bulk modulus, under a uniform stretch with no relaxation, GPa": 83, "supercell": "108 sites, about 14 Å or more from their images", "formation energy, eV per atom": {"r²SCAN": -0.48, "r²SCAN+rVV10": -0.49, "PBEsol": -0.46, "RPBE": -0.43}, "r²SCAN mean Bader charges, e": {"Sc": 1.28, "Al": -1.28}}, "forms": {"as an interstitial": {"solution energy, eV": {"from H₂ gas": {"static": {"r²SCAN": 0.23, "r²SCAN+rVV10": 0.19, "PBEsol": 0.08, "RPBE": 0.39}, "with zero-point energies": {"r²SCAN": 0.24, "r²SCAN+rVV10": 0.2, "PBEsol": 0.09, "RPBE": 0.4}}}, "agreement": "r²SCAN, r²SCAN+rVV10, PBEsol and RPBE put the static solution energy from H₂ gas from 0.08 to 0.39 eV, a spread of 135% of r²SCAN's value.", "log₁₀ of the solubility in this form": {"under H₂": {"100 °C": {"r²SCAN": -5.8, "r²SCAN+rVV10": -5.3, "PBEsol": -3.8, "RPBE": -8.0}, "400 °C": {"r²SCAN": -4.6, "r²SCAN+rVV10": -4.3, "PBEsol": -3.5, "RPBE": -5.8}, "800 °C": {"r²SCAN": -4.0, "r²SCAN+rVV10": -3.8, "PBEsol": -3.3, "RPBE": -4.7}}}, "r²SCAN's lowest form": {"form": "The guest lies 1.69 Å from the nearest site, which is one of Al.", "guest's nearest atoms' distances, Å": {"Al": [1.95, 1.95], "Sc": [2.31, 2.31, 2.31, 2.31]}, "guest's Bader charge, e": -1.0, "guest's Bader volume, Å³": 8.3, "quanta of the guest's vibrations, meV": [84, 84, 116], "relaxation volume, Å³": 0.8, "strain energy of the fixed cell, eV": 0.0, "atoms around the guest (x y z from it, Å)": "Al 0.00 0.00 1.95; Al 0.00 0.00 -1.95; Sc 1.63 -1.63 0.00; Sc -1.63 1.63 0.00; Sc -1.63 -1.63 0.00; Sc 1.63 1.63 0.00; Al -3.35 0.00 -1.71; Al 0.00 -3.35 -1.71"}}, "at the Al vacancy": {"lone vacancy's formation energy, eV": {"r²SCAN": 1.44, "r²SCAN+rVV10": 1.51, "PBEsol": 1.54, "RPBE": 1.26}, "solution energy, with the making of the vacancy, eV": {"from H₂ gas": {"static": {"r²SCAN": 1.01, "r²SCAN+rVV10": 1.03, "PBEsol": 1.01, "RPBE": 1.06}, "with zero-point energies": {"r²SCAN": 1.03, "r²SCAN+rVV10": 1.05, "PBEsol": 1.04, "RPBE": 1.09}}}, "binding energy, eV": {"static": {"r²SCAN": 0.67, "r²SCAN+rVV10": 0.68, "PBEsol": 0.61, "RPBE": 0.59}, "with zero-point energies": {"r²SCAN": 0.65, "r²SCAN+rVV10": 0.66, "PBEsol": 0.59, "RPBE": 0.58}}, "agreement": "r²SCAN, r²SCAN+rVV10, PBEsol and RPBE put the static binding energy from 0.59 to 0.68 eV, a spread of 13% of r²SCAN's value.", "log₁₀ of the vacancies per host atom that would trap half of the guests": {"100 °C": {"r²SCAN": -9.4, "r²SCAN+rVV10": -9.5, "PBEsol": -8.5, "RPBE": -8.4}, "400 °C": {"r²SCAN": -5.4, "r²SCAN+rVV10": -5.5, "PBEsol": -5.0, "RPBE": -4.9}, "800 °C": {"r²SCAN": -3.6, "r²SCAN+rVV10": -3.6, "PBEsol": -3.3, "RPBE": -3.2}}, "in r²SCAN": {"form": "The guest lies 1.67 Å from the nearest site, which is one of Al. Site with no atom of its own within 0.7 Å: Al (1.7 Å from the guest).", "guest's nearest atoms' distances, Å": {"Al": [1.83], "Sc": [2.3, 2.3, 2.3, 2.3]}, "guest's Bader charge, e": -0.9, "guest's Bader volume, Å³": 9.3, "quanta of the guest's vibrations, meV": [93, 93, 133], "relaxation volume, Å³": -3.8, "strain energy of the fixed cell, eV": 0.0, "atoms around the guest (x y z from it, Å)": "Al 0.00 0.00 1.83; Sc 1.62 1.62 -0.08; Sc 1.62 -1.62 -0.08; Sc -1.62 1.62 -0.08; Sc -1.62 -1.62 -0.08; Al 3.36 0.00 1.65; Al 0.00 3.36 1.65; Al 0.00 -3.36 1.65"}}, "at the Sc vacancy": {"lone vacancy's formation energy, eV": {"r²SCAN": 1.27, "r²SCAN+rVV10": 1.33, "PBEsol": 1.32, "RPBE": 1.06}, "solution energy, with the making of the vacancy, eV": {"from H₂ gas": {"static": {"r²SCAN": 1.39, "r²SCAN+rVV10": 1.42, "PBEsol": 1.32, "RPBE": 1.37}, "with zero-point energies": {"r²SCAN": 1.42, "r²SCAN+rVV10": 1.45, "PBEsol": 1.35, "RPBE": 1.4}}}, "binding energy, eV": {"static": {"r²SCAN": 0.11, "r²SCAN+rVV10": 0.1, "PBEsol": 0.07, "RPBE": 0.08}, "with zero-point energies": {"r²SCAN": 0.09, "r²SCAN+rVV10": 0.08, "PBEsol": 0.05, "RPBE": 0.06}}, "agreement": "r²SCAN, r²SCAN+rVV10, PBEsol and RPBE put the static binding energy from 0.07 to 0.11 eV, a spread of 36% of r²SCAN's value.", "log₁₀ of the vacancies per host atom that would trap half of the guests": {"100 °C": {"r²SCAN": -2.1, "r²SCAN+rVV10": -2.0, "PBEsol": -1.6, "RPBE": -1.7}, "400 °C": {"r²SCAN": -1.5, "r²SCAN+rVV10": -1.5, "PBEsol": -1.3, "RPBE": -1.3}, "800 °C": {"r²SCAN": -1.2, "r²SCAN+rVV10": -1.2, "PBEsol": -1.1, "RPBE": -1.1}}, "in r²SCAN": {"form": "The guest lies 1.7 Å from the nearest site, which is one of Al. Site with no atom of its own within 0.7 Å: Sc (2.6 Å from the guest).", "guest's nearest atoms' distances, Å": {"Al": [1.9, 1.9], "Sc": [2.12, 2.33, 2.33]}, "guest's Bader charge, e": -0.99, "guest's Bader volume, Å³": 8.8, "quanta of the guest's vibrations, meV": [76, 117, 133], "relaxation volume, Å³": -8.4, "strain energy of the fixed cell, eV": 0.01, "atoms around the guest (x y z from it, Å)": "Al 0.24 -1.87 0.24; Al 0.24 1.87 0.24; Sc -1.50 0.00 -1.50; Sc -1.55 0.00 1.73; Sc 1.73 0.00 -1.55; Al 0.33 1.53 3.29; Al 0.33 -1.53 3.29; Al 3.29 1.53 0.33"}}}, "run_times": ["a perfect crystal, relaxed in r²SCAN in VASP, 4 runs (1 to 2 atoms): 33 to 265 s each on 32 vCPUs (AMD EPYC, Intel Xeon).", "a perfect crystal, relaxed in PBEsol in VASP, 3 runs (1 to 2 atoms): 27 to 106 s each on 32 vCPUs (AMD EPYC).", "a perfect crystal, relaxed in RPBE in VASP, 3 runs (1 to 2 atoms): 27 to 97 s each on 32 vCPUs (AMD EPYC).", "a perfect crystal, relaxed in r²SCAN+rVV10 in VASP, 3 runs (1 to 2 atoms): 52 to 306 s each on 32 vCPUs (AMD EPYC).", "a reference gas, relaxed in r²SCAN in VASP, with its vibrations (2 atoms): 197 s on 16 vCPUs (AMD EPYC).", "a reference gas, relaxed in PBEsol in VASP, with its vibrations (2 atoms): 195 s on 16 vCPUs (AMD EPYC).", "a reference gas, relaxed in RPBE in VASP, with its vibrations (2 atoms): 90 s on 16 vCPUs (AMD EPYC).", "a reference gas, relaxed in r²SCAN+rVV10 in VASP, with its vibrations (2 atoms): 550 s on 16 vCPUs (AMD EPYC).", "single points in r²SCAN and r²SCAN+rVV10 in VASP, with Bader charges by critic2, and r²SCAN's levels on the fine mesh, 7 runs (107 to 109 atoms): 2,870 to 4,859 s each on 32 vCPUs (AMD EPYC, Intel Xeon).", "a PBEsol single point in VASP, on the coarse mesh, 7 runs (107 to 109 atoms): 696 to 1,284 s each on 16 vCPUs (AMD EPYC, Intel Xeon).", "a RPBE single point in VASP, on the coarse mesh, 7 runs (107 to 109 atoms): 857 to 1,148 s each on 16 vCPUs (AMD EPYC, Intel Xeon).", "a search for forms and paths with the learned potential PET-OMat-S 1.0, which only proposes structures (109 atoms): 362 s on 8 vCPUs (AMD EPYC).", "a search for forms and paths with the learned potential PET-MAD-S 1.6, which only proposes structures (109 atoms): 452 s on 8 vCPUs (AMD EPYC).", "the choice of the next runs, with any further paths from the learned potential PET-OMat-S 1.0, 4 runs: 2 to 3 s each on 4 vCPUs (AMD EPYC).", "a r²SCAN single point in VASP, to screen a proposed structure, 19 runs (107 to 109 atoms): 648 to 1,698 s each on 16 vCPUs (AMD EPYC, Intel Xeon).", "a r²SCAN relaxation in VASP, with the guest's force constants, 4 runs (108 to 109 atoms): 3,156 to 7,931 s each on 32 vCPUs (AMD EPYC, Intel Xeon).", "a r²SCAN search for a saddle in VASP, with the guest's force constants and a descent to its ends, 3 runs (109 atoms): 1,762 to 6,145 s each on 32 vCPUs (AMD EPYC).", "PBEsol single points in VASP, with and without spin, 4 runs (108 to 109 atoms): 1,841 to 2,195 s each on 16 vCPUs (AMD EPYC, Intel Xeon).", "a search for single sites' forms with the learned potential PET-MAD-S 1.6, which only proposes structures, 2 runs (107 atoms): 160 to 167 s each on 4 vCPUs (AMD EPYC).", "a search for single sites' forms with the learned potential PET-OMat-S 1.0, which only proposes structures, 2 runs (107 atoms): 100 to 107 s each on 4 vCPUs (AMD EPYC).", "a r²SCAN relaxation in VASP, 2 runs (107 atoms): 1,188 to 1,536 s each on 32 vCPUs (AMD EPYC, Intel Xeon).", "a search for the guest's forms at a vacancy with the learned potential PET-OMat-S 1.0, which only proposes structures, 4 runs (108 atoms): 72 to 100 s each on 8 vCPUs (AMD EPYC).", "a search for the guest's forms at a vacancy with the learned potential PET-MAD-S 1.6, which only proposes structures, 2 runs (108 atoms): 108 to 151 s each on 8 vCPUs (AMD EPYC)."]}